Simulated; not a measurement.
{"series": "Reactions with SiH3N(CH3)2 in the gas: exchange of ligands, by its Si–N(CH3)2, at a precursor's dmap", "what_changes": "the precursor, which may be a fragment of one or the product of its earlier exchanges, and may never have been made", "about": "These values are gathered from the members' own records, and the series may have further members that aren't given here. A pair of members is compared in the methods that have both. The methods disagree on it if two put it in opposite orders, each by more than any stated margin, and it's otherwise too close to tell if one is within that margin. Signs are counted likewise. A percentage is null where the mean size is within the margin. Agreement between methods doesn't show that they're right.", "quantities": [{"quantity": "the reaction's enthalpy at 298 K, in kJ/mol", "methods_and_checks": ["Single points in def2-TZVPD in PySCF, on ωB97X-D3(BJ) structures (or in a few cases ωB97X-V's) that the learned potential OrbMol-v2 proposed, with harmonic thermal terms. Each is one reaction of free molecules in the gas, which was listed by rule, and the pair may react faster in another way. Against measurements on small molecules, ωB97M-V missed three of our five marks. Its reaction enthalpies are off by 7 kJ/mol on average (8%) in 27 cases with no transition metal, which passed, and by 20 (24%) in 14 with one, which missed. Its 16 rates of abstraction are off threefold on average, which passed. Its 12 other rates are off twentyfold, and their changes between like cases by 106%, which missed. The worst are its only two of transition metals: Ti(NMe2)4 with NH3 is ten million times too slow, for no known reason, and Fe(CO)4 with H2, which changes spin, 20,000 times too fast. Its 20 activation energies are off by 7 kJ/mol (42%), which missed. In that order CCSD(T), which lacks that Ti case, is off by 6%, 16%, elevenfold, eightfold and 21%. Four more cases have no calculated rate. Nearly all the rates are of silanes and germanes, and none is of Mo, W, Ru, Rh or Ir, nor of an exchange between centres, a silylation, an addition to an oxo or a transfer of O."], "members": [{"member": "Cu(dmap)2 + SiH3N(CH3)2 → Cu(N(CH3)2)(dmap) + SiH3OCH(CH2N(CH3)2)(CH3) (dmap is 1-dimethylamino-2-propoxide, C5H12NO)", "note": "Its own record has doubts.", "ωB97M-V": 57.4, "PW6B95-D3(BJ)": 49.8, "PBE0-D3(BJ)": 48.4, "r²SCAN-D4": 42.2}, {"member": "Ni(dmap)2 + SiH3N(CH3)2 → Ni(N(CH3)2)(dmap) + SiH3OCH(CH2N(CH3)2)(CH3) (dmap is 1-dimethylamino-2-propoxide, C5H12NO) (Ni(N(CH3)2)(dmap) as a triplet)", "ωB97M-V": 71.9, "PW6B95-D3(BJ)": 63.6, "PBE0-D3(BJ)": 55.6, "r²SCAN-D4": 68.6}], "agreement": {"margin": 4.0, "all methods": {"on_each_member's_sign": {"agree": 2, "disagree": 0}, "on_each_pair's_order": {"agree": 1, "disagree": 0}}, "PW6B95-D3(BJ) against ωB97M-V": {"on_each_member's_sign": {"agree": 2, "disagree": 0}, "on_each_pair's_order": {"agree": 1, "disagree": 0}, "mean_difference": -7.95, "mean_absolute_difference_as_percent_of_the_mean_size": 12.3, "mean_absolute_difference_in_changes_between_members_as_percent_of_their_mean_size": 4.8}, "PBE0-D3(BJ) against ωB97M-V": {"on_each_member's_sign": {"agree": 2, "disagree": 0}, "on_each_pair's_order": {"agree": 1, "disagree": 0}, "mean_difference": -12.7, "mean_absolute_difference_as_percent_of_the_mean_size": 19.6, "mean_absolute_difference_in_changes_between_members_as_percent_of_their_mean_size": 50.3}, "r²SCAN-D4 against ωB97M-V": {"on_each_member's_sign": {"agree": 2, "disagree": 0}, "on_each_pair's_order": {"agree": 1, "disagree": 0}, "mean_difference": -9.25, "mean_absolute_difference_as_percent_of_the_mean_size": 14.3, "mean_absolute_difference_in_changes_between_members_as_percent_of_their_mean_size": 82.1}}}]}